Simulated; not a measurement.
{"material": "Pnma SrRuO₃(010) on I4₁/a BaMoO₄(001)", "family": "metals on semiconductors and insulators", "design": {"substrate": "BaMoO4", "film": "SrRuO3", "fit": 1}, "method": "One abrupt interface between two stoichiometric slabs in vacuum, at 0 K, with the film strained to the substrate. Indices are on the axes of each space group's standard setting. Each crystal was relaxed beforehand in r²SCAN+rVV10 in VASP. The learned potential PET-MAD ranked its faces and endings, and with D3 chose the arrangement, and but for magnetic metals and some other magnets set the film's thinning and inner displacements and each slab's far face, which DFT holds as they are. r²SCAN+rVV10 in our DFT code (PAW, 480 eV, dipole correction) relaxed up to 6 Å on each side of the interface, and the same atoms of each slab alone, for up to three pairs of endings. The values are those of the pair with the highest work of separation less the cost of its two cuts, which is the potential's less what the bare slabs gain in DFT. Band edges are those of the unstrained bulk crystals in HSE06, plus any spin–orbit shift from r²SCAN in VASP, lined up by the atoms' potentials in each slab's middle, and followed to the interface along any field there.", "check_against_measurements": {"summary": "The barriers were compared with published measurements on 249 pairs, whatever face was measured and with a pair's two barriers related by its measured gap, and were 0.45 eV off for electrons and 0.53 for holes (root mean square), with the largest misses on wide gaps. Their differences between two substrates under one metal beat predicting none, though for electrons only narrowly without the gaps of over 5 eV, but those between two metals on one substrate didn't: they were 0.44 eV off against 0.38, though 70% of those measured at 0.2 eV or more had the right sign. The works were compared with those of 62 pairs, mostly from liquid drops on ceramics or glass and then raised by 28% (the median by which the solid metals' calculated surface energies exceed their liquids' measured surface tensions), and were 0.76 J/m² too high on average, most of all on nitrides, SiC and diamond, and their differences were worse than predicting none (1.04 against 0.54 J/m²). The dipole is unchecked. Where two metals' barriers were calculated to differ by 0.65 eV or more, the measured difference was typically a third of that, so a ranking of metals is the calculation's, and may not hold in real contacts. The 25 electron barriers that were calculated at 0.6 eV or less, with 1.5 eV or more for holes, were 0.5 eV too low on average. About a fifth of the library was added after this comparison: most of its magnets, ordered alloys and semimetals, every crystal of over 24 atoms, and those with Pr, Nd or a noble gas. Eleven electron barriers with those metals, seven of them Cr's, were then 0.77 eV off, or 0.43 without Cr on BN, which was 2.2 eV too low. Three more were stopped unfinished.", "properties": {"electron barrier": {"bar": "missed, with an error in a change of substrate of 0.63 eV, against a bar of 0.40 and 1.31 for predicting no change", "least_change_taken_as_resolved": "0.65 eV"}, "hole barrier": {"bar": "missed, with an error in a change of substrate of 0.80 eV, against a bar of 0.40 and 1.71 for predicting no change", "least_change_taken_as_resolved": "0.8 eV"}}, "failed": {"a barrier's change between two metals on one substrate": "an error of 0.44 eV, against a bar of 0.40 and 0.38 for predicting no change", "work of separation": "an error in a change of 1.04 J/m², against a bar of 0.45 and 0.54 for predicting no change"}}, "known_limit": "Against measurements of liquid metals on crystals with a gap, this method's works of separation did worse than predicting no change. They are those of ideal, clean faces, and can be many times the measured ones, above all on diamond, SiC and nitrides. Our DFT code often warns that a k-mesh, which is shifted off Γ, lacks the crystal's symmetry. For 107 bulk crystals with that warning, the HSE06 gaps were within 0.1 eV of VASP's. Its effect on the slabs is untested.", "warnings": ["Nothing tests how far the two crystals would react in time, or whether this interface could be grown. Other faces, endings or oxygen contents can give very different values."], "substrate": {"formula": "BaMoO4", "space_group": "I4_1/a", "lattice_lengths_A": [5.588, 5.588, 12.626], "face": "(001)", "cells_in_the_ending": 1, "outer_planes_before_relaxing": "O₂, BaMo at 1.0 Å, O₂ at 2.0 Å", "on_the_relaxed_bare_face": "each element's outermost atom lies at a depth of 0.0 Å for O, 0.9 Å for Ba and 1.0 Å for Mo", "hse06_gap_eV": 5.52, "r2scan_rvv10_gap_without_spin_orbit_coupling_eV": 4.45, "spin_orbit_coupling_included": true, "bare_ionisation_energy_eV": 7.99, "bare_electron_affinity_eV": 2.47}, "film": {"formula": "SrRuO3", "space_group": "Pnma", "lattice_lengths_A": [5.531, 7.848, 5.568], "face": "(010)", "cells_in_the_ending": 1, "outer_planes_before_relaxing": "Ru₂O₂, O₂ at 0.5 Å, Sr₂O₂ at 2.2 Å", "on_the_relaxed_bare_face": "each element's outermost atom lies at a depth of 0.0 Å for O, 0.3 Å for Ru and 2.1 Å for Sr", "note": "The lattice lengths are the unstrained crystal's, and the bare levels the strained film's.", "bare_work_function_eV": 4.83}, "fit": "1 cell of SrRuO₃(010) on 1 of BaMoO₄(001), with [100] along [100], in 31.2 Å² and 66 atoms; the film is strained by +1.0% and +0.4% in the plane and −0.8% along its normal", "values": {"electron_barrier_eV": 1.53, "hole_barrier_eV": 4.0, "work_of_separation_J_per_m2": 1.53, "shortest_distance_across_A": 2.08, "interface_dipole_eV": 0.83}, "standard_errors": {}, "definitions": {"electron_barrier_eV": "The substrate's conduction edge less the Fermi level.", "hole_barrier_eV": "The Fermi level less the substrate's valence edge.", "work_of_separation_J_per_m2": "The energy to part the interface into two relaxed slabs, with the film still strained.", "shortest_distance_across_A": "The shortest distance between an atom of the substrate and one of the film.", "interface_dipole_eV": "How far joining raises the film's levels against the substrate's, from where a common vacuum level puts them."}, "search": ["the learned potential PET-MAD, with D3's dispersion, relaxed 32 placings of 2 pairs of endings, and has a work of separation of 1.54 J/m² for this one", "BaMoO₄ ends, before relaxing and in one cell of its face, in O₂, BaMo at 1.0 Å, O₂ at 2.0 Å", "SrRuO₃ ends, before relaxing and in one cell of its face, in Ru₂O₂, O₂ at 0.5 Å, Sr₂O₂ at 2.2 Å", "in the search, ferromagnetic SrRuO₃ kept its bulk's structure throughout"], "other_endings": ["in the same DFT with SrRuO₃ ending in Sr₂O₂, Ru₂O₂ at 1.8 Å, O₂ at 2.2 Å, which ranks 0.58 J/m² behind: electron barrier 0.92 eV, hole barrier 4.61 eV, dipole −1.23 eV and work of separation 0.88 J/m², with a bare work function of 2.15 eV for SrRuO₃ and Sr–O nearest across (its joined cell's furthest atom, of O, moved 0.61 Å)"], "bonding": "shortest distance across 2.08 Å (Ru–O, the film's atom first); contacts within 1.17 times their covalent radii and 0.7 Å of both atoms' shortest: Ru–O 6.4 per nm² at 2.08–2.09 Å, O–Ba 6.4 per nm² at 2.61–3.25 Å", "structure": {"cell_A": [[5.588, 0.0, 0.0], [0.0, 5.588, 0.0], [0.0, 0.0, 43.2]], "symbols": "O O Ba Mo O O O O Ba Mo O O O O Ba Mo O O O O Ba Mo O O O O Ba Mo O O O O Ba Mo O O Sr Sr O O O O Ru Ru O O Sr Sr O O O O Ru Ru O O Sr Sr O O O O Ru Ru O O", "substrate_atoms": 36, "positions_from_the_learned_potential_A": [[1.22, 3.56, 6.96], [4.35, 2.03, 6.97], [2.79, 5.59, 7.9], [5.58, 2.79, 7.96], [4.81, 4.1, 8.9], [0.78, 1.48, 8.89], [3.49, 1.49, 10.07], [2.09, 4.09, 10.07], [5.59, 0.0, 11.05], [2.79, 2.79, 11.05], [1.5, 2.1, 12.04], [4.09, 3.49, 12.04], [4.09, 0.69, 13.21], [1.5, 4.9, 13.21], [0.0, 2.79, 14.2], [2.79, 0.0, 14.2], [2.1, 1.3, 15.2], [3.49, 4.29, 15.2], [0.69, 4.29, 16.37], [4.9, 1.3, 16.37], [2.79, 2.79, 17.36], [0.0, 0.0, 17.36], [4.29, 4.9, 18.35], [1.3, 0.69, 18.35], [1.3, 3.49, 19.52], [4.29, 2.1, 19.52], [2.82, 0.01, 20.47], [0.01, 2.77, 20.51], [4.84, 4.02, 21.53], [0.66, 1.43, 21.48], [3.47, 1.42, 22.9], [1.96, 3.9, 22.4], [0.07, 5.49, 23.69], [2.63, 2.81, 23.6], [1.19, 2.22, 24.51], [3.74, 3.88, 24.53], [1.12, 4.46, 36.24], [3.91, 1.7, 36.24], [3.77, 4.79, 36.24], [0.97, 1.37, 36.24], [2.55, 2.92, 34.51], [5.35, 3.24, 34.51], [0.99, 1.68, 34.29], [3.79, 4.48, 34.29], [5.02, 0.45, 34.06], [2.23, 0.12, 34.06], [0.87, 4.5, 32.34], [3.66, 1.66, 32.34], [3.81, 4.17, 32.34], [1.01, 1.99, 32.34], [2.23, 0.12, 30.62], [5.02, 0.45, 30.62], [3.79, 4.48, 30.39], [0.99, 1.68, 30.39], [5.35, 3.24, 30.17], [2.55, 2.92, 30.17], [1.12, 4.46, 28.45], [3.91, 1.7, 28.45], [3.77, 4.79, 28.45], [0.97, 1.37, 28.45], [2.55, 2.92, 26.72], [5.35, 3.24, 26.72], [0.99, 1.68, 26.5], [3.79, 4.48, 26.5], [5.02, 0.45, 26.28], [2.23, 0.12, 26.28]], "relaxed_positions_A": [[1.22, 3.56, 6.96], [4.35, 2.03, 6.97], [2.79, 5.59, 7.9], [5.58, 2.79, 7.96], [4.81, 4.1, 8.9], [0.78, 1.48, 8.89], [3.49, 1.49, 10.07], [2.09, 4.09, 10.07], [5.59, 0.0, 11.05], [2.79, 2.79, 11.05], [1.5, 2.1, 12.04], [4.09, 3.49, 12.04], [4.09, 0.69, 13.21], [1.5, 4.9, 13.21], [0.0, 2.79, 14.2], [2.79, 0.0, 14.2], [2.1, 1.3, 15.2], [3.49, 4.29, 15.2], [0.69, 4.29, 16.37], [4.9, 1.3, 16.37], [2.79, 2.79, 17.36], [0.0, 0.0, 17.36], [4.29, 4.9, 18.35], [1.3, 0.69, 18.35], [1.3, 3.49, 19.52], [4.29, 2.1, 19.52], [2.83, 0.01, 20.5], [0.01, 2.77, 20.52], [4.85, 4.01, 21.54], [0.66, 1.42, 21.48], [3.48, 1.39, 22.87], [1.97, 3.88, 22.36], [0.11, 5.47, 23.76], [2.66, 2.79, 23.56], [1.24, 2.25, 24.51], [3.74, 3.83, 24.53], [1.11, 4.46, 36.2], [3.91, 1.71, 36.2], [3.76, 4.79, 36.2], [0.97, 1.38, 36.2], [2.55, 2.92, 34.47], [5.34, 3.25, 34.47], [0.99, 1.69, 34.25], [3.78, 4.48, 34.25], [5.01, 0.45, 34.02], [2.22, 0.13, 34.02], [0.86, 4.5, 32.3], [3.66, 1.67, 32.3], [3.8, 4.17, 32.3], [1.01, 2.0, 32.3], [2.24, 0.15, 30.62], [5.04, 0.43, 30.63], [3.78, 4.48, 30.37], [0.99, 1.69, 30.37], [5.33, 3.24, 30.14], [2.54, 2.93, 30.14], [1.09, 4.47, 28.38], [3.92, 1.7, 28.38], [3.76, 4.86, 28.44], [0.92, 1.31, 28.44], [2.48, 2.98, 26.87], [5.29, 3.2, 26.78], [1.01, 1.71, 26.52], [3.76, 4.47, 26.51], [5.04, 0.42, 26.23], [2.22, 0.13, 26.23]], "largest_force_eV_per_A": 0.042}, "run_times": ["structure search with the learned potential PET-MAD and D3 (66 atoms): 289 s on 16 vCPUs (AMD EPYC).", "r²SCAN+rVV10 potentials and edges of a bulk crystal in our DFT code (12 atoms): 6 s on 16 vCPUs (AMD EPYC).", "HSE06 band edges of a bulk crystal in our DFT code (12 atoms): 9 s on 16 vCPUs (AMD EPYC).", "r²SCAN+rVV10 relaxation of a slab in our DFT code, 5 runs (30 to 66 atoms): 60 to 504 s each on 16 vCPUs (AMD EPYC, Intel Xeon).", "r²SCAN+rVV10 single point of a slab in our DFT code, 5 runs (30 to 66 atoms): 30 to 191 s each on 16 vCPUs (AMD EPYC)."]}